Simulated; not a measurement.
{"formula": "TiV7O12", "space_group": "P1", "property": "magnetic ground state among collinear orders", "method": {"name": "r²SCAN", "program": "dft", "known_error": "On insulators without a U in our tests, it told rightly whether a magnet has a net moment or is an antiferromagnet in 124 of 135, missed measured ordered moments by 0.4 μB on average, and gave an order to 9 of 22 that really have none. Its competing phases and elements may have used any of our builds. Put on one zero, their energies agreed within 0.13 meV per atom in nine of ten, but about one magnetic run in fifty ended in another state."}, "notes": ["The moments are spins alone, and a site's is that within a sphere whose radius is about 0.4 of its atom's shortest bond.", "A label such as V1 counts that element's sites, in the structure's order."], "caution": "Some of these results are doubtful; see the notes after them.", "values": {"magnetic_order": "antiferromagnetic", "kind_of_order_is_decided_in_this_method": true, "net_moment_μB_per_formula_unit": 0.0, "site_moments_μB": {"V1": [1.53, -1.53], "V2": [1.47, -1.47], "V3": [1.47, -1.47], "V4": [1.48, -1.48], "V5": [1.56, -1.56], "V6": [1.51, -1.51], "V7": [1.47, -1.47]}, "list_of_orders": [{"order": "spins opposed in none of the V2–V5 pairs at 2.68 Å, all of the V3–V4 pairs at 2.74 Å, all of the V5–V6 pairs at 2.82 Å, none of the V1–V2 pairs at 2.86 Å, none of the V4–V5 pairs at 2.94 Å, all of the V2–V6 pairs at 3.70 Å, 1/3 of the V1–V5 pairs at 3.71 Å, half of the V2–V4 pairs at 3.71 Å and all of the V1–V5 pairs at 3.73 Å", "energy_meV_per_magnetic_atom": -22}, {"order": "the ground state's order (spins opposed in none of the V2–V5 pairs at 2.68 Å, none of the V3–V4 pairs at 2.74 Å, none of the V5–V6 pairs at 2.82 Å, all of the V1–V2 pairs at 2.86 Å, all of the V4–V5 pairs at 2.94 Å, half of the V2–V6 pairs at 3.70 Å, 1/3 of the V1–V5 pairs at 3.71 Å, half of the V2–V4 pairs at 3.71 Å and all of the V1–V5 pairs at 3.73 Å)", "energy_meV_per_magnetic_atom": -21}, {"order": "spins opposed in none of the V2–V5 pairs at 2.68 Å, none of the V3–V4 pairs at 2.74 Å, all of the V5–V6 pairs at 2.82 Å, none of the V1–V2 pairs at 2.86 Å, none of the V4–V5 pairs at 2.94 Å, half of the V2–V6 pairs at 3.70 Å, 2/3 of the V1–V5 pairs at 3.71 Å, none of the V2–V4 pairs at 3.71 Å and none of the V1–V5 pairs at 3.73 Å", "energy_meV_per_magnetic_atom": -17.4}, {"order": "spins opposed in all of the V2–V5 pairs at 2.68 Å, all of the V3–V4 pairs at 2.74 Å, none of the V5–V6 pairs at 2.82 Å, none of the V1–V2 pairs at 2.86 Å, none of the V4–V5 pairs at 2.94 Å, all of the V2–V6 pairs at 3.70 Å, 2/3 of the V1–V5 pairs at 3.71 Å, all of the V2–V4 pairs at 3.71 Å and none of the V1–V5 pairs at 3.73 Å", "energy_meV_per_magnetic_atom": -5.1}, {"order": "parallel spins", "energy_meV_per_magnetic_atom": 0}]}, "structure": {"cell": {"a": 4.962, "b": 5.496, "c": 7.413, "alpha": 97.65, "beta": 90.24, "gamma": 90}, "sites": [["Ti", "1a", -0.0033, 0.0019, -0.0048], ["V", "1a", -0.005, 0.4035, 0.3008], ["V", "1a", 0.4936, 0.5201, 0.4914], ["V", "1a", 0.4944, 0.8976, 0.7941], ["V", "1a", 0.4971, 0.5086, 0.9915], ["V", "1a", 0.502, 0.9005, 0.3031], ["V", "1a", 0.9914, 0.0203, 0.4903], ["V", "1a", 0.9952, 0.3942, 0.7959], ["O", "1a", 0.1505, 0.3634, 0.5518], ["O", "1a", 0.1503, 0.052, 0.2345], ["O", "1a", 0.1799, 0.7054, 0.8986], ["O", "1a", 0.3093, 0.1965, 0.8973], ["O", "1a", 0.336, 0.8631, 0.5517], ["O", "1a", 0.3394, 0.5547, 0.2356], ["O", "1a", 0.6472, 0.5515, 0.7397], ["O", "1a", 0.6608, 0.8622, 0.0465], ["O", "1a", 0.6773, 0.2136, 0.3949], ["O", "1a", 0.8125, 0.7097, 0.3944], ["O", "1a", 0.8449, 0.0486, 0.7411], ["O", "1a", 0.8423, 0.3547, 0.0449]], "relaxed_in": "r²SCAN", "starting_structure": "a guess, made by putting other elements into another crystal's structure, and relaxing or resizing it with learned potentials"}, "ground_state": {"method": "r²SCAN", "program": "dft", "energy_above_hull_meV_per_atom": 0}, "notes_on_the_results": {"notes": ["By their coarse meshes of k-points, the list's energies can be several meV off.", "Spins are parallel out to 2.85 Å, and opposed in all of the V1–V2 pairs at 2.87 Å and in none at 2.90 Å.", "This is the lowest state found from 51 collinear starts. The list's distances and energies, per V, are from rougher runs with fewer k-points, on the structure relaxed from parallel spins. With the two compared states relaxed and with the full k-points, this state lies 36 meV per V below parallel spins. The order that is lowest in the list ends 5.1 meV per V above this one. The list leaves out further states, from −14.6 up.", "Without a U, the gap in r²SCAN of a compound with moments on an open d shell can be several times too narrow."]}}